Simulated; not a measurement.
{"formula": "Sr5Ru2N7", "space_group": "P-1", "property": "orbital make-up of the electronic states", "method": {"name": "r²SCAN, with Löwdin's projections of the states", "program": "our DFT code", "known_error": "In our tests on 61 crystals, our DFT code and VASP agreed within 0.05 eV on a centre and 1 point on a share nine times in ten, but another choice of orbitals often changes a share by 10 to 60% of itself, and typically moves a centre by 0.1 eV, or by 0.3 for an early metal's d and 0.7 for a metal's p."}, "notes": ["Our DFT code projects the states on free atoms' orbitals, made orthogonal by Löwdin's method, and our own script averages over energy, so counts and shares are approximate.", "A shell's centre is the mean energy of the middle 80% of its filled states, over all its element's atoms, and its marks are the means around their 10% and 90% points. Its count includes its share of the bonds, so a formally empty shell has one too.", "What a shell has below the lowest energy that is counted, as in the 2s bands of N, O and F, is left out, so its count can be short.", "Energies are from the valence-band top, and states are counted down to −12 eV. A shell may have gaps between its marks, so its centre is a mean and needn't be a level. Weight in a distant band can pull a mark far out, and the centre too.", "The shares of the highest filled and the lowest empty state are means over any states that are degenerate with them. Those within 0.3 eV can differ, since a flatter band nearby can outweigh that state.", "The rest of the states lies in shells that aren't named, such as most elements' outer s, or in no orbital, as between the atoms. Most metals' empty p shells aren't projected on, so their neighbours' counts and shares take in part of that weight.", "The empty d shell of Sr is projected on for the shares, and not for the counts.", "The d shell of Sr is wide enough to take in part of the neighbours' states, so its weight in the filled states can be too high.", "The remaining notes are on the crystal's structure and ground state.", "r²SCAN can choose the wrong magnetic order, or give one to a crystal that really has none."], "caution": "The crystal's structure or ground state is in some doubt; see the notes after the results.", "structure": {"cell": {"a": 6.425, "b": 9.229, "c": 9.117, "alpha": 114.58, "beta": 98.93, "gamma": 90.34}, "sites": [["Sr", "2i", 0.1004, 0.2094, 0.0905], ["Sr", "2i", 0.202, 0.4144, 0.8509], ["Sr", "2i", 0.2293, 0.0044, 0.4204], ["Sr", "2i", 0.3595, 0.5901, 0.3339], ["Sr", "2i", 0.3893, 0.8501, 0.7667], ["Ru", "2i", 0.0834, 0.3446, 0.4747], ["Ru", "2i", 0.3838, 0.778, 0.0855], ["N", "2i", 0.0468, 0.5474, 0.6546], ["N", "2i", 0.084, 0.8141, 0.5244], ["N", "2i", 0.1442, 0.6725, 0.0994], ["N", "2i", 0.2673, 0.9481, 0.0485], ["N", "2i", 0.3407, 0.2898, 0.4137], ["N", "2i", 0.4471, 0.1514, 0.7121], ["N", "2i", 0.4712, 0.3486, 0.0774]], "relaxed_in": "r²SCAN", "starting_structure": "a guess, made by putting other elements into another crystal's structure, and relaxing or resizing it with learned potentials"}, "values": {"filled_shells": {"Ru 4d": {"electrons_per_atom": 5.9, "centre_eV": -4.97, "lower_mark_eV": -6.2, "upper_mark_eV": -0.7}, "N 2p": {"electrons_per_atom": 4.3, "centre_eV": -3.5, "lower_mark_eV": -5.8, "upper_mark_eV": -1.5}}, "shares_within_0.3_eV_of_the_valence_band_top_percent": {"N 2p": 46, "Ru 4d": 36, "Sr 4d": 13, "the rest": 5}, "shares_within_0.3_eV_of_the_conduction_band_bottom_percent": {"Ru 4d": 38, "N 2p": 34, "Sr 4d": 21, "the rest": 7}, "shares_of_the_highest_filled_state_percent": {"N 2p": 49, "Ru 4d": 39, "Sr 4d": 8, "the rest": 4}, "shares_of_the_lowest_empty_state_percent": {"Ru 4d": 34, "Sr 4d": 30, "N 2p": 28, "the rest": 8}}, "ground_state": {"method": "r²SCAN", "program": "our DFT code", "energy_above_hull_meV_per_atom": 0, "magnetic_order": "antiferromagnetic"}, "notes_on_the_results": {"notes": ["The remaining notes are on the crystal's structure and ground state.", "Without a U, the gap in r²SCAN of a compound with moments on an open d shell can be several times too narrow.", "The ground state leaves out spin–orbit coupling, which is strong on Ru, and can change or remove the moments, and with them the order and any gap."]}, "run_times": {"this_property": ["Our DFT code, r²SCAN single point with density of states, 2 runs (56 atoms, 60 k-points, 252-point k-mesh for the density of states, spin-polarised): 20 to 22 min each on 16 vCPUs (AMD EPYC).", "Of these, the runs added for the analysis of the shells (methods run: r²SCAN) used 5.8 vCPU-hours.", "Of these, the runs added for the analysis of the band edges (methods run: r²SCAN) used 5.3 vCPU-hours.", "A calculation may also rest on runs that weren't added for it."]}}